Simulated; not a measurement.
{"series": "Ordered monolayers: R = dodecyl; bare MgO(100); 4.55 molecules per nm²", "what_changes": "the head", "about": "These values are gathered from the members' own records, and the series may have further members that aren't given here. A pair of members is compared in the methods that have both. The methods disagree on it if two put it in opposite orders, each by more than any stated margin, and it's otherwise too close to tell if one is within that margin. Signs are counted likewise. A percentage is null where the mean size is within the margin. Agreement between methods doesn't show that they're right.", "quantities": [{"quantity": "the energy of the equation, per molecule, in eV", "methods_and_checks": ["Plane-wave PAW DFT in VASP 6.6.1, at 0 K with no vibrations. rev-vdW-DF2 relaxed the structures, and r²SCAN+rVV10, optB88-vdW and BEEF-vdW are single points on those. These calculations missed our marks against measured monolayers, as their changes of work function are off by 69 to 87%, mostly too negative, and their energies are unchecked. A second, harder search of 55 random layers found a packing over 0.1 eV lower for 3 of them, by up to 0.3 eV (16%). It moved their changes of work function, which depend strongly on the packing, by about 0.14 eV (12%) on average, and by up to 1.6 eV."], "members": [{"member": "R–COOH → RCOO* + H*", "rev-vdW-DF2": -2.41, "r²SCAN+rVV10": -2.63, "optB88-vdW": -2.95, "BEEF-vdW": -2.07}, {"member": "R–NH₂ → RNH₂*", "rev-vdW-DF2": -1.57, "r²SCAN+rVV10": -1.67, "optB88-vdW": -2.05, "BEEF-vdW": -1.16}, {"member": "R–OH → RO* + H*", "note": "Protons moved as it relaxed. In each cell the molecules have given 1 to the face, where by the equation they give 2. The values are of the relaxed structure.", "rev-vdW-DF2": -1.72, "r²SCAN+rVV10": -1.84, "optB88-vdW": -2.19, "BEEF-vdW": -1.31}, {"member": "R–PO(OH)₂ → RPO₃H* + H*", "note": "Protons moved as it relaxed. In each cell the molecules have given 3 to the face, where by the equation they give 2. The values are of the relaxed structure. The molecules have pulled 1 Mg a cell out of the face, so they may go on to etch it.", "rev-vdW-DF2": -3.51, "r²SCAN+rVV10": -3.82, "optB88-vdW": -4.12, "BEEF-vdW": -2.89}, {"member": "R–SH → RS* + H*", "note": "Protons moved as it relaxed. In each cell the molecules have given 1 to the face, where by the equation they give 2. The values are of the relaxed structure.", "rev-vdW-DF2": -1.46, "r²SCAN+rVV10": -1.59, "optB88-vdW": -1.93, "BEEF-vdW": -1.01}, {"member": "R–SO₃H → RSO₃* + H*", "rev-vdW-DF2": -2.89, "r²SCAN+rVV10": -3.21, "optB88-vdW": -3.49, "BEEF-vdW": -2.35}], "agreement": {"margin": 0.1, "all methods": {"on_each_member's_sign": {"agree": 6, "disagree": 0}, "on_each_pair's_order": {"agree": 14, "disagree": 0, "too_close_to_tell": 1}}, "r²SCAN+rVV10 against rev-vdW-DF2": {"on_each_member's_sign": {"agree": 6, "disagree": 0}, "on_each_pair's_order": {"agree": 14, "disagree": 0, "too_close_to_tell": 1}, "mean_difference": -0.2, "mean_absolute_difference_as_percent_of_the_mean_size": 8.8, "mean_absolute_difference_in_changes_between_members_as_percent_of_their_mean_size": 11.8}, "optB88-vdW against rev-vdW-DF2": {"on_each_member's_sign": {"agree": 6, "disagree": 0}, "on_each_pair's_order": {"agree": 15, "disagree": 0}, "mean_difference": -0.528, "mean_absolute_difference_as_percent_of_the_mean_size": 23.4, "mean_absolute_difference_in_changes_between_members_as_percent_of_their_mean_size": 7.7}, "BEEF-vdW against rev-vdW-DF2": {"on_each_member's_sign": {"agree": 6, "disagree": 0}, "on_each_pair's_order": {"agree": 15, "disagree": 0}, "mean_difference": 0.462, "mean_absolute_difference_as_percent_of_the_mean_size": 20.4, "mean_absolute_difference_in_changes_between_members_as_percent_of_their_mean_size": 12.3}}}, {"quantity": "the change of work function, in eV", "methods_and_checks": ["Plane-wave PAW DFT in VASP 6.6.1, at 0 K with no vibrations. rev-vdW-DF2 relaxed the structures, and r²SCAN+rVV10, optB88-vdW and BEEF-vdW are single points on those. These calculations missed our marks against measured monolayers, as their changes of work function are off by 69 to 87%, mostly too negative, and their energies are unchecked. A second, harder search of 55 random layers found a packing over 0.1 eV lower for 3 of them, by up to 0.3 eV (16%). It moved their changes of work function, which depend strongly on the packing, by about 0.14 eV (12%) on average, and by up to 1.6 eV."], "members": [{"member": "R–COOH → RCOO* + H*", "rev-vdW-DF2": 0.77, "r²SCAN+rVV10": 0.87, "optB88-vdW": 0.78, "BEEF-vdW": 0.9}, {"member": "R–NH₂ → RNH₂*", "rev-vdW-DF2": -1.49, "r²SCAN+rVV10": -1.49, "optB88-vdW": -1.51, "BEEF-vdW": -1.48}, {"member": "R–OH → RO* + H*", "note": "Protons moved as it relaxed. In each cell the molecules have given 1 to the face, where by the equation they give 2. The values are of the relaxed structure.", "rev-vdW-DF2": 0.03, "r²SCAN+rVV10": 0.1, "optB88-vdW": 0.03, "BEEF-vdW": 0.1}, {"member": "R–PO(OH)₂ → RPO₃H* + H*", "note": "Protons moved as it relaxed. In each cell the molecules have given 3 to the face, where by the equation they give 2. The values are of the relaxed structure. The molecules have pulled 1 Mg a cell out of the face, so they may go on to etch it.", "rev-vdW-DF2": 0.06, "r²SCAN+rVV10": 0.17, "optB88-vdW": 0.07, "BEEF-vdW": 0.18}, {"member": "R–SH → RS* + H*", "note": "Protons moved as it relaxed. In each cell the molecules have given 1 to the face, where by the equation they give 2. The values are of the relaxed structure.", "rev-vdW-DF2": 0.51, "r²SCAN+rVV10": 0.56, "optB88-vdW": 0.53, "BEEF-vdW": 0.58}, {"member": "R–SO₃H → RSO₃* + H*", "rev-vdW-DF2": 1.29, "r²SCAN+rVV10": 1.43, "optB88-vdW": 1.3, "BEEF-vdW": 1.42}], "agreement": {"margin": 0.3, "all methods": {"on_each_member's_sign": {"agree": 4, "disagree": 0, "too_close_to_tell": 2}, "on_each_pair's_order": {"agree": 13, "disagree": 0, "too_close_to_tell": 2}}, "r²SCAN+rVV10 against rev-vdW-DF2": {"on_each_member's_sign": {"agree": 4, "disagree": 0, "too_close_to_tell": 2}, "on_each_pair's_order": {"agree": 13, "disagree": 0, "too_close_to_tell": 2}, "mean_difference": 0.0783, "mean_absolute_difference_as_percent_of_the_mean_size": 11.3, "mean_absolute_difference_in_changes_between_members_as_percent_of_their_mean_size": 5.5}, "optB88-vdW against rev-vdW-DF2": {"on_each_member's_sign": {"agree": 4, "disagree": 0, "too_close_to_tell": 2}, "on_each_pair's_order": {"agree": 13, "disagree": 0, "too_close_to_tell": 2}, "mean_difference": 0.005, "mean_absolute_difference_as_percent_of_the_mean_size": 1.7, "mean_absolute_difference_in_changes_between_members_as_percent_of_their_mean_size": 1.4}, "BEEF-vdW against rev-vdW-DF2": {"on_each_member's_sign": {"agree": 4, "disagree": 0, "too_close_to_tell": 2}, "on_each_pair's_order": {"agree": 13, "disagree": 0, "too_close_to_tell": 2}, "mean_difference": 0.0883, "mean_absolute_difference_as_percent_of_the_mean_size": 12.8, "mean_absolute_difference_in_changes_between_members_as_percent_of_their_mean_size": 5.0}}}]}